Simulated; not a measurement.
{"property": "segregation of a dopant, solute or vacancy to a planar fault", "host": "SiC", "host_structure": "4H", "fault": "single Shockley stacking fault (3,1) on (0 0 0 1)", "guest": "O on a site of Si, neutral", "series": ["Guests on sites of Si at the single Shockley stacking fault (3,1) on (0 0 0 1) in 4H-SiC"], "definition": "A segregation energy is that of the cell with the guest at a site, less that with it at the reference, 14.2 Å from the fault's middle. A negative one means that the fault binds the guest. The fault's numbers are Zhdanov's, counted towards the Si face. The record is for this charge alone, which needn't be the stable one. The perfect crystal has two unlike sites, and the reference is the lower, which is hexagonal. Far from the fault the cubic one lies 0.017 eV higher in r²SCAN, and that much of such a site's energy isn't the fault's doing.", "method": "r²SCAN, with plane waves and PAW, in a fixed periodic cell of 288 sites, in which the faults lie 30 Å apart and the guest 10.7 Å from its images. The learned potential PET-MAD, which knows no charge, relaxed 24 starts, with the guest or its neighbours pushed off each site. r²SCAN relaxed every atom, from each ideal site and from a form off it, and from six pushes of the guest or a neighbour, shaken and without symmetry. The plane waves faded out smoothly about a cutoff of 540 eV, with Gaussian smearing of 0.01 eV, and energies are taken to zero width. The k-mesh was 2×2×1, shifted off Γ. The DFT code's search for lower electronic states ran on each final structure, and included magnetic ones. HSE06 and PBEsol repeated the main sites as single points on r²SCAN's structures, at 510 and 510 eV. The structures were scaled by 1.000 for PBEsol, which brings the pure host to that functional's own volume. There is no spin–orbit coupling, and no vibration or temperature. Neighbours are listed out to 2.30 Å, or to 1.22 times the nearest one's distance if that is more.", "known_errors": "No segregation energy has been checked against a measurement. Wider or longer cells moved ten guests' energies by 0.003 eV (3%) on average, and at most by 0.019. A search with about three times the starts, and harder shakes, changed one of 32 cases drawn at random by over 0.01 eV: an interstitial H, by 0.08. None of those guests had a lone pair.", "doubts": ["Some of these results are doubtful; see the notes after them."], "segregation_energy_on_the_site_nearest_the_fault's_middle_eV": {"r2SCAN": 0.007, "HSE06": 0.011, "PBEsol": -0.009}, "agreement": "A method is within 0.01 of zero, so the sign is unsure. They span 0.02, or 222% of their mean size.", "lowest_site_near_the_fault": {"height_ang": 4.09, "segregation_energy_eV": {"r2SCAN": -0.027, "HSE06": -0.027, "PBEsol": -0.037}}, "sites": [{"height_ang": -0.95, "segregation_energy_eV": {"r2SCAN": 0.007, "HSE06": 0.011, "PBEsol": -0.009}, "r2SCAN": {"without_the_guest": {"stacking": "cubic", "neighbours_ang": "3 C at 1.884, 1 C at 1.889", "bader_charge_e": 2.89}, "neighbours_ang": "2 C at 1.557", "move_off_the_site_ang": 0.46, "bader_charge_e": -0.84, "moment_muB": 0.0, "gap_on_a_mesh_that_misses_the_band_edges_eV": 1.59}}, {"height_ang": 1.57, "segregation_energy_eV": {"r2SCAN": -0.003, "HSE06": -0.002, "PBEsol": -0.004}, "r2SCAN": {"without_the_guest": {"stacking": "hexagonal", "neighbours_ang": "3 C at 1.885, 1 C at 1.894", "bader_charge_e": 2.89}, "neighbours_ang": "2 C at 1.551", "move_off_the_site_ang": 0.46, "bader_charge_e": -0.85, "moment_muB": 0.0, "gap_on_a_mesh_that_misses_the_band_edges_eV": 1.7}}, {"height_ang": -3.47, "segregation_energy_eV": {"r2SCAN": 0.0}, "r2SCAN": {"without_the_guest": {"stacking": "cubic", "neighbours_ang": "3 C at 1.883, 1 C at 1.889", "bader_charge_e": 2.9}, "neighbours_ang": "2 C at 1.550", "move_off_the_site_ang": 0.45, "bader_charge_e": -0.85, "moment_muB": 0.0, "gap_on_a_mesh_that_misses_the_band_edges_eV": 1.65}}, {"height_ang": 4.09, "segregation_energy_eV": {"r2SCAN": -0.027, "HSE06": -0.027, "PBEsol": -0.037}, "r2SCAN": {"without_the_guest": {"stacking": "hexagonal", "neighbours_ang": "3 C at 1.885, 1 C at 1.894", "bader_charge_e": 2.89}, "neighbours_ang": "1 C at 1.547, 1 C at 1.555", "move_off_the_site_ang": 0.44, "bader_charge_e": -0.85, "moment_muB": 0.0, "gap_on_a_mesh_that_misses_the_band_edges_eV": 1.63}}, {"height_ang": -13.54, "segregation_energy_eV": {"r2SCAN": 0.017}, "r2SCAN": {"without_the_guest": {"stacking": "cubic", "neighbours_ang": "3 C at 1.883, 1 C at 1.889", "bader_charge_e": 2.9}, "neighbours_ang": "2 C at 1.548", "move_off_the_site_ang": 0.45, "bader_charge_e": -0.85, "moment_muB": 0.0, "gap_on_a_mesh_that_misses_the_band_edges_eV": 1.66}}, {"height_ang": 14.17, "role": "the reference", "stands_at_eV": 0.0, "r2SCAN": {"without_the_guest": {"stacking": "hexagonal", "neighbours_ang": "3 C at 1.886, 1 C at 1.895", "bader_charge_e": 2.89}, "neighbours_ang": "1 C at 1.549, 1 C at 1.556", "move_off_the_site_ang": 0.46, "bader_charge_e": -0.85, "moment_muB": 0.0, "gap_on_a_mesh_that_misses_the_band_edges_eV": 1.68}}], "relaxation_volume_at_the_reference_from_the_cell's_pressure_r2SCAN_ang3": 1.1, "clean_fault_r2SCAN": {"energy_mJ_per_m2": 15.1, "expansion_along_the_normal_ang": 0.001, "volume_for_each_site_ang3": 10.33}, "perfect_crystal_r2SCAN": {"space_group": "P6_3mc (186)", "unstrained_cell_to_which_the_indices_refer": {"a_ang": 3.078, "b_ang": 3.078, "c_ang": 10.076, "alpha": 90.0, "beta": 90.0, "gamma": 120.0}, "bulk_modulus_at_fixed_shape_and_sites_GPa": 227, "unstrained_gap_eV": 2.61}, "structures_r2SCAN": {"about": "The atoms are those nearest the guest, in Å from it, with z along the fault's normal.", "cell_ang": [[9.233, -5.331, 0.0], [0.0, 10.661, 0.0], [-1.539, -0.888, 30.231]], "at_a_height_of_-0.95_ang": ["O 0.000 0.000 0.000", "C -1.388 -0.571 -0.413", "C 1.389 -0.571 -0.413", "C 0.000 2.400 -0.445", "C 0.000 0.385 2.412", "Si -1.518 -2.328 0.263", "Si 1.518 -2.328 0.263", "Si -1.514 -0.518 -2.299", "Si 1.515 -0.518 -2.299", "Si 2.980 0.387 0.267", "Si -2.979 0.387 0.267", "Si 0.000 -1.411 2.796", "Si 0.000 2.167 -2.271", "C 0.000 -3.213 -0.375", "C 0.000 -1.417 -2.922", "Si 1.551 3.062 0.271", "Si -1.551 3.062 0.271", "Si -1.547 1.283 2.803", "Si 1.547 1.283 2.803"], "at_the_reference": ["O 0.000 0.000 0.000", "C 0.000 -1.368 -0.727", "C 0.000 0.221 1.540", "C 1.749 1.395 -0.984", "C -1.749 1.395 -0.984", "Si 0.000 -1.494 2.281", "Si -1.563 -2.295 -0.223", "Si 1.564 -2.295 -0.223", "Si 1.540 1.210 2.182", "Si -1.540 1.210 2.182", "Si 0.000 -1.318 -2.705", "Si 3.101 0.374 -0.273", "Si -3.101 0.374 -0.273", "C -1.557 -2.334 1.657", "C 1.557 -2.334 1.657", "Si 1.538 3.065 -0.271", "Si -1.538 3.065 -0.271", "Si 1.547 1.297 -2.804", "Si -1.547 1.297 -2.804"]}, "notes_on_the_results": {"doubts": ["Though O has no moment, these aren't closed shells, as two carbon atoms beside it carry opposite moments of about 0.5 μB."]}, "run_times": ["r²SCAN relaxation of the perfect crystal, in the DFT code (8 atoms): 12 s on 8 vCPUs (AMD EPYC).", "r²SCAN relaxation of a fault, with single points of it and of the perfect crystal, in the DFT code (24 atoms): 37 s on 16 vCPUs (AMD EPYC).", "a search of a guest's sites and forms on the learned potential PET-MAD (288 atoms): 156 s on 16 vCPUs (Intel Xeon).", "r²SCAN runs of the wide cell without a guest, in the DFT code, 2 runs (288 atoms): 41 to 57 s each on 16 vCPUs (AMD EPYC).", "r²SCAN relaxation and single point of a guest at one site, in the DFT code, 48 runs (288 atoms): 850 to 3,305 s each on 16 vCPUs (AMD EPYC, AMD EPYC 9755, Intel Xeon).", "HSE06 single points on r²SCAN's structures, in the DFT code (288 atoms): 73 s on one H100.", "PBEsol search for the perfect crystal's volume, in the DFT code (8 atoms): 4 s on 8 vCPUs (AMD EPYC).", "PBEsol single points on r²SCAN's structures, in the DFT code, 4 runs (288 atoms): 325 to 365 s each on 16 vCPUs (AMD EPYC 9755)."]}